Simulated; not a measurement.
{"series": "Thermal ALD from Mo(PF3)6 and SiH2I2", "what_changes": "the film or its face", "about": "These values are gathered from the members' own records, and the series may have further members that aren't given here. A pair of members is compared in the methods that have both. The methods disagree on it if two put it in opposite orders, each by more than any stated margin, and it's otherwise too close to tell if one is within that margin. Signs are counted likewise. A percentage is null where the mean size is within the margin. Agreement between methods doesn't show that they're right.", "quantities": [{"quantity": "the width of the film's window of self-limited growth up to 400 °C, in K (25 for each temperature in it)", "methods_and_checks": ["Our own mean-field simulations of thermal ALD on one face of the film, every 25 °C from 50 to 650 °C, with rate constants from plane-wave DFT: rev-vdW-DF2's structures and vibrations, and each functional's single points. Doses are 10 Pa of the precursor for 2 s and 100 Pa of each co-reactant for 10 s. optB88-vdW is close kin to rev-vdW-DF2, and RPBE has no dispersion, which can give a molecule a false barrier to landing. The model has only the film's own surface and buries free carbon only where a quantity says so, so it can miss the decomposition that ends a real window. It assumes that by-products never return, so that an uphill cycle can run, that a dose of Si or B limits itself, and that just one layer of a compound film can react in a cycle, and mixes freely. It also assumes that H and a co-reactant's own species don't crowd the precursor's, though in DFT's layers they do. Many windows rest on that, so a note gives rev-vdW-DF2's value with shared crowding where it differs. Each cycle has its own list of steps, whose choice can change a carbon-bearing precursor's growth hundreds of times, and decide whether there is any. A full layer can jam, since a step's products need their whole size in it, which can give a false lack of growth. Growth can be very sensitive to those sizes: making one residue 7% smaller cut one cycle's a hundredfold, and giving fragments that differ only in H their own sizes, in place of one, moved some onsets by over 200 K, in several functionals alike. Growth counts as the film's where it's near its composition, the precursor doesn't go on depositing with its residues, and no one foreign solid stays favoured, with over one atom a nm² of its foreign elements on the face, through all the doses (in unlimited growth, the precursor's) of the last cycle, or of most of the last ones where they swing. One usually is after some dose, so a real film may be impure. Growth doesn't count as self-limited where a longer dose of the precursor, or of a co-reactant with Al or Zn, was found to raise the deposit steeply, to several layers. All four functionals put every checked deposition from a halide, a carbonyl or RuO4 too far uphill, by about half of its enthalpy's mean size, so a lack of growth, or etching, may be false even where they agree. This model missed our pass mark against published processes (70% of each outcome right, and temperatures within 50 K, better than guessing their median and 75% in order). So did an earlier version, whose cases guided its changes. It ran at its own doses, on flat faces, and is fitted to no case, but wasn't built blind to any. Growth counted, self-limited or not, at any temperature that the paper tried, unless one foreign solid stayed favoured. The figures are rev-vdW-DF2's. Its new cases are too few for a pass. Of 6 processes that grew the metal, it grew it in 3, but all of those are just old cases with one more dose. In 6 that grew an oxide or a nitride, it grew no metal, but nothing else either. For 7 precursors, its temperatures of decomposition were a mean 219 K from the published ones (42% of the absolute temperature; +162 K with its sign), or 120 K (23%; +40 K) if their carbon can become graphite, against 85 K for guessing their median. Many of the published ones are only upper bounds, and one is disputed. On the old cases, which are no test of the changes, it grew the metal in 19 of the 24 that did (RPBE in 4, and rev-vdW-DF2 in 2 if every adsorbate crowds every other), and wrongly in 3 of the 11 that didn't. It was off by 78 K (16%; +58 K) in 18 lowest reported temperatures of growth, against 47 K for guessing, and by 267 K (50%; +255 K) in 8 of decomposition, or 126 K (24%; +37 K) with graphite, against 86 K. Temperatures outside 50 to 650 °C count as those ends, and without graphite 9 of the 15 precursors didn't decompose below 650 °C. Most of the processes that grew the metal burn the ligands of Ru, Rh or Ir, and none confirms the model's growth from a chloride, or of a silicide or an aluminide. The model also missed our pass mark on published processes for Co, Cu, Ni, Pt, W and four nitrides, with no silicide or aluminide among them. They were listed beforehand, but the model was then changed after runs on closely related cycles, and a few weren't calculated. In rev-vdW-DF2 it grew the metal in 13 of 15 that did (7 if every adsorbate crowds every other, and 4 in RPBE), though two of those were only a Cu precursor's own decomposition. The count stayed at 13 until more of nitrogen's steps were added, which made it 14, but that came after these results had been seen, so the gain is no test. It grew the metal in just 2 of 12 more that had been set aside as poorer tests. It grew a conducting nitride in 2 of 10 that did, and only from 450 °C. Of 28 that gave an oxide, another nitride or nothing, it wrongly grew the conductor in 11 (4 with that crowding), and nothing in 14. With O₂ or O₃ as the only co-reactant, all 12 processes of Co, Cu, Ni and W really gave oxides, but it gave the metal in 7. It was off by a mean 122 K (23% of the absolute temperature; +89 K with its sign) in 11 lowest reported temperatures of growth, most of all on the nitrides, against 79 K for guessing their median. In 11 temperatures of decomposition, many only bounds and none on Cu or Ni, it was off by 264 K (51%; +264 K), or 135 K (26%; +84 K) with graphite, against 66 K. Those figures count as 650 °C the 2 that didn't grow below that, and the 7 that didn't decompose (1 with graphite)."], "members": [{"member": "Mo₃Si(110)", "rev-vdW-DF2": 0.0, "r²SCAN+rVV10": 0.0, "optB88-vdW": 0.0, "RPBE": 0.0}, {"member": "hexagonal MoSi₂(10-11)", "note": "Near or below the simulated amounts of I*, DFT's layers rebuild the face or react, so their saturation is unsure, and a real face may go on reacting.", "rev-vdW-DF2": 0.0, "r²SCAN+rVV10": 0.0, "optB88-vdW": 0.0, "RPBE": 0.0}, {"member": "tetragonal MoSi₂(110)", "rev-vdW-DF2": 0.0, "r²SCAN+rVV10": 0.0, "optB88-vdW": 0.0, "RPBE": 0.0}, {"member": "tetragonal MoSi₂(112)", "note": "Near or below the simulated amounts of Si*, DFT's layers rebuild the face or react, so their saturation is unsure, and a real face may go on reacting.", "rev-vdW-DF2": 0.0, "r²SCAN+rVV10": 0.0, "optB88-vdW": 0.0, "RPBE": 0.0}], "agreement": {"margin": 25.0, "all methods but RPBE": {"on_each_member's_sign": {"agree": 0, "disagree": 0, "too_close_to_tell": 4}, "on_each_pair's_order": {"agree": 0, "disagree": 0, "too_close_to_tell": 6}}, "all methods": {"on_each_member's_sign": {"agree": 0, "disagree": 0, "too_close_to_tell": 4}, "on_each_pair's_order": {"agree": 0, "disagree": 0, "too_close_to_tell": 6}}, "r²SCAN+rVV10 against rev-vdW-DF2": {"on_each_member's_sign": {"agree": 0, "disagree": 0, "too_close_to_tell": 4}, "on_each_pair's_order": {"agree": 0, "disagree": 0, "too_close_to_tell": 6}, "mean_difference": 0.0, "mean_absolute_difference_as_percent_of_the_mean_size": null, "mean_absolute_difference_in_changes_between_members_as_percent_of_their_mean_size": null}, "optB88-vdW against rev-vdW-DF2": {"on_each_member's_sign": {"agree": 0, "disagree": 0, "too_close_to_tell": 4}, "on_each_pair's_order": {"agree": 0, "disagree": 0, "too_close_to_tell": 6}, "mean_difference": 0.0, "mean_absolute_difference_as_percent_of_the_mean_size": null, "mean_absolute_difference_in_changes_between_members_as_percent_of_their_mean_size": null}, "RPBE against rev-vdW-DF2": {"on_each_member's_sign": {"agree": 0, "disagree": 0, "too_close_to_tell": 4}, "on_each_pair's_order": {"agree": 0, "disagree": 0, "too_close_to_tell": 6}, "mean_difference": 0.0, "mean_absolute_difference_as_percent_of_the_mean_size": null, "mean_absolute_difference_in_changes_between_members_as_percent_of_their_mean_size": null}}}]}